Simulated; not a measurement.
{"property": "migration barrier, by several methods", "host": "GaP", "host_structure": "zinc-blende", "defect": "interstitial O", "charge": 0, "unpaired_electrons": 0, "definition": "The highest point of the lowest path that was found on which the guest can travel without end in at least one direction, counted from the defect's lowest form (a form is a relaxed local minimum), at a fixed charge and spin. As for diffusion in equilibrium, the path needn't pass through that form, though a guest that starts there has to get out of it first. The guest may take a host atom's site while that atom stays beside it (within 3.3 Å for the lowest form, unless the path has a lower one, and about 4.7 Å on the way, or 0.3 Å more in the larger cell). It leaves out the energy to form the defect, and any trapping at others. That path is r²SCAN's, for travel in all three dimensions. A rough first look in r²SCAN tried the charges +2, 0 and −2, and set aside +2, for which it had no lowest form that held its carriers. This one was taken as the lowest of the rest over part of the gap. It needn't be the stable one at a given Fermi level.", "in_every_method": "The structures are r²SCAN's, in fixed supercells on the host's r²SCAN lattice, and the other methods' values are at those. A method shares the doubts of those that it builds on. There is no zero-point, thermal or spin–orbit term, and the two functionals have no added dispersion term. The values are for supercells with no spin polarisation, and a state with opposite moments on two parts of the defect can be lower.", "check_against_measurements": "The measured barriers were of guests and vacancies, mostly in silicon, all under 2.1 eV, and none of a halogen. RPA+ and CCSD(T) came no nearer than r²SCAN. The search can miss a lower form or path, which no later method would mend, and a measured barrier can include trapping or be along a harder direction.", "methods": [{"method": "r²SCAN", "program": "dft", "how": "Plane-wave PAW DFT, on the host's r²SCAN lattice, with the supercell fixed and all atoms free. Forms were relaxed from many starts and joined by climbing-image elastic bands, in r²SCAN at 420 eV, in 64 sites with 2×2×2 k-points. The search then went on from its low forms and hops in 216 sites with one mean-value k-point. In all it took 70 relaxations and 56 bands in r²SCAN. r²SCAN's barrier is from single points on the deciding structures, at 520 eV with 2×2×2 k-points. Those runs were made earlier, and aren't among the times below.", "known_error": "It missed 20 measured barriers in covalent semiconductors by 0.11 eV on average (at worst 0.75 too low).", "barrier_eV": 2.33}, {"method": "HSE06", "program": "dft", "how": "r²SCAN's value, plus the change from r²SCAN to HSE06 in self-consistent single points, in 64 sites at 520 eV with 2×2×2 k-points.", "known_error": "It missed 20 measured barriers in covalent semiconductors by 0.14 eV on average (at worst 0.76 too low).", "barrier_eV": 2.51}, {"method": "RPA+ on r²SCAN's orbitals", "program": "dft", "how": "r²SCAN's value, plus the change from r²SCAN to exact exchange with random-phase correlation and a local short-range correction, evaluated once on r²SCAN's orbitals. That is for the whole cell of 64 sites at 500 eV, without the cores' correlation, at the one k-point (½, ½, 0).", "known_error": "It missed 19 measured barriers in covalent semiconductors by 0.11 eV on average (at worst 0.78 too low). Another k-point moved its change by up to 0.24 eV in a test with a small gap, and by 0.03 or less in four others.", "barrier_eV": 2.33, "each_run_with_its_scf": ["16.9 minutes on 32 vCPUs, with 18 GiB", "17.1 minutes on 32 vCPUs, with 18 GiB"]}, {"method": "RPA+ on HSE06's orbitals", "program": "dft", "how": "HSE06's value, plus the change from HSE06 to exact exchange with random-phase correlation and a local short-range correction, evaluated once on HSE06's orbitals. That is for the whole cell of 64 sites at 500 eV, without the cores' correlation, at the one k-point (½, ½, 0).", "known_error": "It missed 20 measured barriers in covalent semiconductors by 0.11 eV on average (at worst 0.77 too low). Other k-points moved its change by up to 0.05 eV in five hops in Si and Ge.", "barrier_eV": 2.37, "each_run_with_its_scf": ["20.9 minutes on 32 vCPUs, with 23 GiB", "18.6 minutes on 32 vCPUs, with 23 GiB"]}, {"method": "CCSD(T) embedded in RPA+", "program": "dft", "how": "The value in RPA+ on HSE06's orbitals, plus the change when coupled cluster with singles, doubles and perturbative triples replaces it for 50 electrons on and around 1 O, 3 P and 2 Ga, in the same cell and at the same k-point. It keeps about 8 to 11 virtual natural orbitals for each occupied one, with an MP2 correction for more. The rest of the crystal stays in RPA+.", "known_error": "It missed 20 measured barriers in covalent semiconductors by 0.11 eV on average (at worst 0.73 too low). A larger region or more virtual orbitals moved it by up to 0.03 eV in five simple closed-shell hops.", "doubts": ["Some of these results are doubtful; see the notes after them."], "barrier_eV": 2.39, "each_run_with_its_scf_and_rpa": ["40.0 minutes on 32 vCPUs, with 39 GiB", "41.1 minutes on 32 vCPUs, with 38 GiB"], "notes_on_the_results": {"doubts": ["The region's orbitals weren't clearly set apart from the rest in both structures, so the two regions may not be alike."]}}], "warnings_in_those_runs": {"correlation_precision": "With these settings, the correlated method runs partly below double precision."}, "structures": {"about": "r²SCAN's places in the smaller cell, in Å, of the atoms near the change, at the minimum and then at the saddle, where like atoms are paired by nearness. The saddle needn't lie beside the minimum, so the arrows needn't show a single hop, and an atom's periodic image may be nearer to the guest than the place that is shown. A star marks CCSD(T)'s region.", "unit_cell_ang": [[5.451, 0.0, 0.0], [0.0, 5.451, 0.0], [0.0, 0.0, 5.451]], "supercell_ang": [[0.0, 0.0, 10.902], [10.902, 0.0, 0.0], [0.0, 10.902, 0.0]], "atoms": ["O* 0.00 0.00 0.00 → -0.23 0.34 0.96", "P* 1.29 0.63 -0.65 → 1.22 0.50 -0.48", "Ga* -0.53 -1.24 1.22 → -0.23 -1.45 0.97", "P* -1.70 0.34 2.45 → -1.68 0.49 2.41", "Ga* -0.16 1.91 -1.94 → -0.20 1.77 -1.80", "P* -1.70 -2.47 -0.37 → -1.66 -2.47 -0.47", "Ga -2.92 1.70 0.96 → -2.99 1.77 0.99", "Ga -0.24 1.71 3.70 → -0.26 1.77 3.73", "Ga 2.55 1.78 0.95 → 2.53 1.77 0.93", "Ga 2.54 -0.97 -1.80 → 2.50 -0.99 -1.77"]}, "run_times": ["r²SCAN single point, in the DFT code, 2 runs (65 atoms): 23 s each on 16 vCPUs (AMD EPYC).", "HSE06 single point, in the DFT code, 2 runs (65 atoms): 126 to 139 s each on 16 vCPUs (AMD EPYC).", "RPA+ single point on r²SCAN's orbitals, in the DFT code, 2 runs (65 atoms): 1,013 to 1,028 s each on 32 vCPUs (AMD EPYC).", "RPA+ single point on HSE06's orbitals, in the DFT code, 2 runs (65 atoms): 1,117 to 1,254 s each on 32 vCPUs (AMD EPYC).", "CCSD(T) within RPA+ single point on HSE06's orbitals, in the DFT code, 2 runs (65 atoms): 2,400 to 2,469 s each on 32 vCPUs (AMD EPYC)."]}